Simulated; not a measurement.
{"property": "ideal tensile strength", "host": "BAs", "host_structure": "zinc-blende", "load": "tension along [2 1 0]", "series": ["Ideal strengths of zinc-blende BAs", "The ideal strength of zinc-blende crystals in tension along [2 1 0]"], "definition": "The crystal is stretched along [2 1 0], which is z, with its atoms and the other five stresses relaxed. The x axis is along [0 0 1]. The ideal strength is the first peak of the true stress against the engineering strain, along a path that keeps the cell's periodicity and the symmetry that the load leaves. It is an upper bound for a crystal with no defects, and real ones usually fail far below it.", "method": "r²SCAN, PBEsol and RPBE each relaxed the crystal and followed its own path, in VASP 6.6.1 (a patched build), in a cell of 2 atoms with 10,648 k-points and Gaussian smearing of 0.1 eV. All values are from plane waves to 600 eV and the PAW datasets B_GW and As_d. Stresses were corrected for the basis's Pulay stress. An optimiser of ours relaxed whatever the load's symmetry leaves free, until what was left should change the stress by about 1% or 0.02 GPa, though a point, even the peak, can be some 6% high where the crystal is about to give way. The highest point was then nudged, within that symmetry, and relaxed again more tightly. A fall of under 2% or 0.03 GPa isn't counted as a peak. The peak is the highest calculated point, so its strain can be off by half a step, and its stress can be about 2% low. HSE06 is a single point at r²SCAN's peak, on 216 k-points. Its stress is the slope of its energy along that path, with r²SCAN's change to the finer mesh added, so it only estimates its own peak. The runs had no spin, and at the highest stress a start from parallel moments found no lower state. r²SCAN's path was tested near its highest stress, and further back if it was unstable there. The test took the phonons by finite displacements (Phonopy), at the 16 wavevectors of a supercell of 32 atoms with 96 k-points, and long waves in every direction from the elastic constants under that stress. It misses instabilities at other wavevectors, and any that has healed by that strain. Wavevectors are in the conventional cell's reciprocal vectors. Gaps are those on the k-mesh. There is no spin–orbit coupling, zero-point motion or temperature.", "known_errors": "On the cases calculated so far, the main method missed its check against published measurements, most of them taken from abstracts or at second hand: the limit in tension should be at least the strength of the best whiskers, nanowires and sheets, and was 2.4 times that at the median of 31 axes. But it was over 10% below in 5, mostly fcc metals along [1 1 0], whose measurements are themselves doubtful. Over all, the order was right in 84% of the pairs whose measurements differ by over 30%. In a sample of cases, a finer k-mesh with less smearing moved most peaks by under 1%, but several metals' by up to 7%. Where a curve pauses, the mesh can also decide whether that pause counts as the first peak, and so change the value severalfold. Single points in a second code, our DFT code, on the same structures gave most peak stresses within 2%, and all over 1 GPa within 6%. Where PBEsol's peak was estimated in the same way as HSE06's, as a test, it missed that functional's own by 1% at the median, but by over 10% in a few cases.", "peak_stress_GPa": {"r2SCAN": 35.7, "PBEsol": 34.7, "RPBE": 31.7, "HSE06": 39.7}, "agreement": "The methods span 8 GPa, or 23% of their mean size.", "strain_at_the_peak_percent": {"r2SCAN": 22.5, "PBEsol": 22.5, "RPBE": 22.5}, "how_the_path_ends": {"r2SCAN, PBEsol and RPBE": "The stress passes through a smooth peak."}, "earlier_instability": "In r²SCAN no tested phonon or long wave is clearly unstable at a strain of 20.0%, where the stress is 97% of its highest.", "peak_stress_over_modulus_under_this_load_r2SCAN": 0.121, "unstrained_crystal": {"space_group": "F-43m (216)", "conventional_cell_to_which_the_indices_refer": {"r2SCAN": {"a_ang": 4.786}, "PBEsol": {"a_ang": 4.767}, "RPBE": {"a_ang": 4.839}}, "modulus_under_this_load_from_the_elastic_constants_r2SCAN_GPa": 296, "the_same_from_a_parabola_through_the_path's_first_three_points_r2SCAN_GPa": 295, "structure_r2SCAN": {"cell_ang": [[2.393, -2.14, 1.07], [2.393, 1.07, 2.14], [0.0, -1.07, 3.211]], "atoms_ang": ["B 0.000 0.000 0.000", "As 1.196 -0.535 1.605"]}}, "path_r2SCAN": {"columns": ["strain_percent", "stress_GPa", "energy_meV_per_atom", "volume_change_percent", "strain_along_x_percent", "strain_along_y_percent", "the_B–As_bond_that_stretches_most_ang", "gap_eV"], "rows": ["0.0 | 0.0 | 0.0 | 0.0 | 0.0 | 0.0 | 2.072 | 1.37", "1.0 | 2.9 | 1.3 | 0.7 | -0.2 | -0.1 | 2.081 | 1.26", "2.5 | 7.07 | 7.7 | 1.8 | -0.5 | -0.2 | 2.095 | 1.1", "5.0 | 13.4 | 29.5 | 3.6 | -1.0 | -0.3 | 2.119 | 0.81", "7.5 | 19.0 | 63.8 | 5.5 | -1.5 | -0.4 | 2.146 | 0.5", "10.0 | 23.8 | 108.8 | 7.3 | -2.0 | -0.4 | 2.173 | 0.19", "12.5 | 27.8 | 162.7 | 9.3 | -2.5 | -0.4 | 2.204 | 0.0", "15.0 | 30.9 | 223.6 | 11.1 | -3.1 | -0.4 | 2.235 | 0.0", "17.5 | 33.2 | 289.7 | 12.8 | -3.7 | -0.3 | 2.267 | 0.0", "20.0 | 34.8 | 359.4 | 14.3 | -4.6 | -0.2 | 2.299 | 0.0", "22.5 | 35.7 | 431.2 | 15.8 | -5.4 | -0.1 | 2.332 | 0.0", "25.0 | 35.6 | 503.0 | 17.1 | -6.3 | 0.0 | 2.365 | 0.0", "27.5 | 34.9 | 573.2 | 17.9 | -7.6 | 0.1 | 2.397 | 0.0"]}, "tests_of_stability_r2SCAN": {"columns": ["strain_percent", "lowest_phonon", "stiffness_of_the_softest_long_wave_GPa"], "rows": ["20.0 | 3.98 THz at q = (0, 0.5, -0.5) | 25.6"]}, "path_PBEsol_strain_percent_and_stress_GPa": "0.0 0.01; 1.0 2.78; 2.5 6.81; 5.0 13.0; 7.5 18.5; 10.0 23.2; 12.5 27.1; 15.0 30.1; 17.5 32.4; 20.0 34.0; 22.5 34.7; 25.0 34.5; 27.5 33.9", "path_RPBE_strain_percent_and_stress_GPa": "0.0 -0.01; 1.0 2.62; 2.5 6.38; 5.0 12.1; 7.5 17.1; 10.0 21.4; 12.5 24.9; 15.0 27.7; 17.5 29.7; 20.0 31.1; 22.5 31.7; 25.0 31.6; 27.5 30.8", "at_the_highest_stress_r2SCAN": {"space_group": "C2 (5)", "stresses_xx_yy_zz_yz_xz_xy_GPa_tension_positive": [0.04, 0.03, 35.7, 0.01, 0.0, 0.0], "bonds_in_the_cell_with_their_lengths_unstrained_and_here_ang": ["2 B–As: 2.07 to 2.33", "2 B–As: 2.07 to 2.07"], "structure": {"cell_ang": [[2.265, -2.138, 1.404], [2.265, 1.069, 2.575], [0.0, -1.069, 3.98]], "atoms_ang": ["B 0.020 0.000 0.000", "As 1.112 -0.535 1.990"]}}, "gaps_there_on_HSE06's_mesh_eV": {"HSE06": 0.0, "r2SCAN": 0.0}, "run_times": ["r²SCAN relaxation of the crystal, in VASP (2 atoms): 215 s on 16 vCPUs (AMD EPYC).", "r²SCAN relaxations along the path, in VASP, 3 runs (2 atoms): 1,307 to 1,689 s each on 16 vCPUs (AMD EPYC).", "r²SCAN single point at the peak, and a trial of moments, in VASP (2 atoms): 2,093 s on 16 vCPUs (Intel Xeon).", "HSE06 single point at the peak, in VASP (2 atoms): 304 s on 32 vCPUs (AMD EPYC).", "r²SCAN single point at the peak, in VASP (2 atoms): 21 s on 16 vCPUs (AMD EPYC).", "r²SCAN phonons and stiffness of the unstrained crystal, in VASP (32 atoms): 1,911 s on 32 vCPUs (AMD EPYC).", "r²SCAN phonons and stiffness of the strained crystal, in VASP (32 atoms): 4,760 s on 32 vCPUs (Intel Xeon).", "PBEsol relaxation of the crystal, in VASP (2 atoms): 19 s on 16 vCPUs (Intel Xeon).", "PBEsol relaxations along the path, in VASP, 2 runs (2 atoms): 337 to 1,222 s each on 16 vCPUs (AMD EPYC).", "RPBE relaxation of the crystal, in VASP (2 atoms): 25 s on 16 vCPUs (AMD EPYC).", "RPBE relaxations along the path, in VASP, 2 runs (2 atoms): 290 to 1,255 s each on 16 vCPUs (AMD EPYC)."]}